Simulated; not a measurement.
{"series": "The slip by 1/3[-1 2 -1 0] on (1 0 -1 0), between its closer planes in wurtzite crystals", "what_changes": "the crystal", "about": "These values are gathered from the members' own records, and the series may have further members that aren't given here. A pair of members is compared in the methods that have both. The methods disagree on it if two put it in opposite orders, each by more than any stated margin, and it's otherwise too close to tell if one is within that margin. Signs are counted likewise. A percentage is null where the mean size is within the margin. Agreement between methods doesn't show that they're right.", "quantities": [{"quantity": "the highest energy on the straight path, in mJ/m²", "methods_and_checks": ["r²SCAN relaxed a member in the DFT code, with plane waves and PAW, and any other functional is a single point on that structure, scaled to its own volume but for HSE06 and TASK. The energy of slip hasn't been checked against measurements."], "members": [{"member": "BeO", "r2SCAN": 2944.0, "HSE06": 2913.0, "PBEsol": 2909.0, "LDA": 3143.0}, {"member": "BN", "r2SCAN": 4549.0, "HSE06": 4788.0, "PBEsol": 4701.0, "LDA": 4930.0}, {"member": "AlN", "r2SCAN": 4248.0, "HSE06": 4291.0, "PBEsol": 4043.0, "LDA": 4239.0}, {"member": "SiC", "r2SCAN": 4443.0, "HSE06": 4743.0, "PBEsol": 4285.0, "LDA": 4424.0}, {"member": "ZnO", "r2SCAN": 1655.0, "HSE06": 1620.0, "PBEsol": 1563.0, "LDA": 1735.0}, {"member": "ZnS", "r2SCAN": 1205.0, "HSE06": 1153.0, "PBEsol": 1229.0, "LDA": 1354.0}, {"member": "GaN", "r2SCAN": 3103.0, "HSE06": 3156.0, "PBEsol": 2998.0, "LDA": 3180.0}, {"member": "GaP", "r2SCAN": 2015.0, "HSE06": 2061.0, "PBEsol": 1977.0, "LDA": 2057.0}, {"member": "GaAs", "r2SCAN": 1812.0, "HSE06": 1856.0, "PBEsol": 1768.0, "LDA": 1848.0}, {"member": "CdS", "r2SCAN": 983.0, "HSE06": 925.0, "PBEsol": 986.0, "LDA": 1099.0}, {"member": "CdSe", "r2SCAN": 893.0, "HSE06": 844.0, "PBEsol": 908.0, "LDA": 1013.0}, {"member": "InN", "r2SCAN": 2338.0, "HSE06": 2372.0, "PBEsol": 2247.0, "LDA": 2390.0}, {"member": "InP", "r2SCAN": 1640.0, "HSE06": 1646.0, "PBEsol": 1636.0, "LDA": 1721.0}, {"member": "InAs", "note": "In HSE06 the DFT code warned of gap_may_close. That is a numerical caution on a cell with little or no gap, and not a finding.", "r2SCAN": 1491.0, "HSE06": 1510.0, "PBEsol": 1468.0, "LDA": 1557.0}], "agreement": {"margin": 5.0, "all methods": {"on_each_member's_sign": {"agree": 14, "disagree": 0}, "on_each_pair's_order": {"agree": 90, "disagree": 1}}, "HSE06 against r2SCAN": {"on_each_member's_sign": {"agree": 14, "disagree": 0}, "on_each_pair's_order": {"agree": 90, "disagree": 1}, "mean_difference": 39.9, "mean_absolute_difference_as_percent_of_the_mean_size": 3.0, "mean_absolute_difference_in_changes_between_members_as_percent_of_their_mean_size": 7.4}, "PBEsol against r2SCAN": {"on_each_member's_sign": {"agree": 14, "disagree": 0}, "on_each_pair's_order": {"agree": 90, "disagree": 1}, "mean_difference": -42.9, "mean_absolute_difference_as_percent_of_the_mean_size": 3.0, "mean_absolute_difference_in_changes_between_members_as_percent_of_their_mean_size": 6.7}, "LDA against r2SCAN": {"on_each_member's_sign": {"agree": 14, "disagree": 0}, "on_each_pair's_order": {"agree": 91, "disagree": 0}, "mean_difference": 97.9, "mean_absolute_difference_as_percent_of_the_mean_size": 4.3, "mean_absolute_difference_in_changes_between_members_as_percent_of_their_mean_size": 7.1}}}, {"quantity": "the highest energy on the path that relaxes sideways, in mJ/m²", "methods_and_checks": ["r²SCAN relaxed a member in the DFT code, with plane waves and PAW, and any other functional is a single point on that structure, scaled to its own volume but for HSE06 and TASK. The energy of slip hasn't been checked against measurements."], "members": [{"member": "BeO", "r2SCAN": 2369.0, "HSE06": 2312.0, "PBEsol": 2384.0, "LDA": 2604.0}, {"member": "BN", "r2SCAN": 3204.0, "HSE06": 3386.0, "PBEsol": 3409.0, "LDA": 3600.0}, {"member": "AlN", "r2SCAN": 3831.0, "HSE06": 3858.0, "PBEsol": 3684.0, "LDA": 3872.0}, {"member": "SiC", "r2SCAN": 3872.0, "HSE06": 4124.0, "PBEsol": 3793.0, "LDA": 3920.0}, {"member": "ZnO", "r2SCAN": 1534.0, "HSE06": 1489.0, "PBEsol": 1444.0, "LDA": 1617.0}, {"member": "ZnS", "r2SCAN": 1083.0, "HSE06": 1043.0, "PBEsol": 1114.0, "LDA": 1238.0}, {"member": "GaN", "r2SCAN": 2734.0, "HSE06": 2765.0, "PBEsol": 2651.0, "LDA": 2825.0}, {"member": "GaP", "r2SCAN": 1782.0, "HSE06": 1820.0, "PBEsol": 1784.0, "LDA": 1864.0}, {"member": "GaAs", "r2SCAN": 1615.0, "HSE06": 1652.0, "PBEsol": 1605.0, "LDA": 1683.0}, {"member": "CdS", "r2SCAN": 919.0, "HSE06": 853.0, "PBEsol": 921.0, "LDA": 1035.0}, {"member": "CdSe", "r2SCAN": 833.0, "HSE06": 779.0, "PBEsol": 848.0, "LDA": 954.0}, {"member": "InN", "r2SCAN": 2167.0, "HSE06": 2154.0, "PBEsol": 2085.0, "LDA": 2226.0}, {"member": "InP", "r2SCAN": 1490.0, "HSE06": 1483.0, "PBEsol": 1502.0, "LDA": 1588.0}, {"member": "InAs", "note": "In HSE06 the DFT code warned of gap_may_close. That is a numerical caution on a cell with little or no gap, and not a finding.", "r2SCAN": 1367.0, "HSE06": 1374.0, "PBEsol": 1362.0, "LDA": 1451.0}], "agreement": {"margin": 5.0, "all methods": {"on_each_member's_sign": {"agree": 14, "disagree": 0}, "on_each_pair's_order": {"agree": 90, "disagree": 1}}, "HSE06 against r2SCAN": {"on_each_member's_sign": {"agree": 14, "disagree": 0}, "on_each_pair's_order": {"agree": 91, "disagree": 0}, "mean_difference": 20.9, "mean_absolute_difference_as_percent_of_the_mean_size": 3.0, "mean_absolute_difference_in_changes_between_members_as_percent_of_their_mean_size": 8.1}, "PBEsol against r2SCAN": {"on_each_member's_sign": {"agree": 14, "disagree": 0}, "on_each_pair's_order": {"agree": 90, "disagree": 1}, "mean_difference": -15.3, "mean_absolute_difference_as_percent_of_the_mean_size": 2.7, "mean_absolute_difference_in_changes_between_members_as_percent_of_their_mean_size": 7.5}, "LDA against r2SCAN": {"on_each_member's_sign": {"agree": 14, "disagree": 0}, "on_each_pair's_order": {"agree": 91, "disagree": 0}, "mean_difference": 120.0, "mean_absolute_difference_as_percent_of_the_mean_size": 5.8, "mean_absolute_difference_in_changes_between_members_as_percent_of_their_mean_size": 7.6}}}]}